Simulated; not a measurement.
{"series": "Se at the grain boundaries of Ni (fcc)", "what_changes": "the boundary", "about": "These values are gathered from the members' own records, and the series may have further members that aren't given here. A pair of members is compared in the methods that have both. The methods disagree on it if two put it in opposite orders, each by more than any stated margin, and it's otherwise too close to tell if one is within that margin. Signs are counted likewise. A percentage is null where the mean size is within the margin. Agreement between methods doesn't show that they're right.", "quantities": [{"quantity": "segregation energy, in eV: the guest's lowest form at the boundary less its lowest in the bulk, so negative where it's bound", "methods_and_checks": ["In our tests on 14 cases in metals, twice the area moved the lowest segregation energy by 0.04 eV on average (6% of the mean size, and at most 0.20 eV), and the change in the work of separation by 0.05 eV on average (5% of the mean size, and at most 0.39 eV). Harder searches on other potentials found a form over 0.05 eV lower, in the bulk or at the boundary, in none of 40 random cases, and on the faces in 1 of 40. This sort missed its lab check, of segregation energies in metals. Differences between guests' enthalpies in one metal were off by 0.43 eV, or 139% of their measured size. The median of three of our higher-energy boundaries stood for a polycrystal. Ours is the lowest site's energy at 0 K, while a measurement is made hot, and averages over many sites."], "members": [{"member": "Σ9 (221)[1-10] symmetric tilt boundary"}, {"member": "Σ5 (310)[001] symmetric tilt boundary"}, {"member": "Σ5 (210)[001] symmetric tilt boundary"}]}, {"quantity": "change in the ideal work of separation, in eV for each guest, when the boundary is parted into two free faces, with the guest in its lowest form on or just under either face", "methods_and_checks": ["In our tests on 14 cases in metals, twice the area moved the lowest segregation energy by 0.04 eV on average (6% of the mean size, and at most 0.20 eV), and the change in the work of separation by 0.05 eV on average (5% of the mean size, and at most 0.39 eV). Harder searches on other potentials found a form over 0.05 eV lower, in the bulk or at the boundary, in none of 40 random cases, and on the faces in 1 of 40. This sort passed its lab check, of the sign of a guest's effect on cohesion in metals. Most of those measurements are loose, and the size of the change is unchecked."], "members": [{"member": "Σ9 (221)[1-10] symmetric tilt boundary"}, {"member": "Σ5 (310)[001] symmetric tilt boundary"}, {"member": "Σ5 (210)[001] symmetric tilt boundary"}]}]}